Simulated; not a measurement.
{"formula": "Cs5CoO2Te", "space_group": "P4/mmm", "property": "orbital make-up of the electronic states", "method": {"name": "r²SCAN+rVV10, with Löwdin's projections of the states", "program": "our DFT code", "known_error": "In our tests on 61 crystals, our DFT code and VASP agreed within 0.05 eV on a centre and 1 point on a share nine times in ten, but another choice of orbitals often changes a share by 10 to 60% of itself, and typically moves a centre by 0.1 eV, or by 0.3 for an early metal's d and 0.7 for a metal's p."}, "notes": ["Our DFT code projects the states on free atoms' orbitals, made orthogonal by Löwdin's method, and our own script averages over energy, so counts and shares are approximate.", "A shell's centre is the mean energy of the middle 80% of its filled states, over all its element's atoms, and its marks are the means around their 10% and 90% points. Its count includes its share of the bonds, so a formally empty shell has one too.", "What a shell has below the lowest energy that is counted, as in the 2s bands of N, O and F, is left out, so its count can be short.", "Energies are from the valence-band top, and states are counted down to −12 eV, or −17 for Cs 5p and Te 5s. A shell may have gaps between its marks, so its centre is a mean and needn't be a level. Weight in a distant band can pull a mark far out, and the centre too.", "The shares of the highest filled and the lowest empty state are means over any states that are degenerate with them. Those within 0.3 eV can differ, since a flatter band nearby can outweigh that state.", "The empty d shell of Cs isn't projected on, so the other atoms' shares take in part of that weight.", "These states are calculated without spin–orbit coupling, which would split Cs 5p and Te 5p.", "The remaining notes are on the crystal's structure and ground state.", "Without a U, the gap in r²SCAN+rVV10 of a compound with moments on an open d shell can be several times too narrow.", "r²SCAN+rVV10 can choose the wrong magnetic order, or give one to a crystal that really has none."], "caution": "Some of these results are doubtful; see the notes after them.", "values": {"filled_shells": {"Cs 5p": {"electrons_per_atom": 5.9, "centre_eV": -10.06, "lower_mark_eV": -10.7, "upper_mark_eV": -9.6}, "Co 3d": {"electrons_per_atom": 7.5, "centre_eV": -1.81, "lower_mark_eV": -4.8, "upper_mark_eV": -0.1}, "O 2p": {"electrons_per_atom": 5.3, "centre_eV": -3.36, "lower_mark_eV": -5.2, "upper_mark_eV": -1.8}, "Te 5s": {"electrons_per_atom": 1.8, "centre_eV": -10.62, "lower_mark_eV": -11.2, "upper_mark_eV": -9.8}, "Te 5p": {"electrons_per_atom": 5.3, "centre_eV": -2.13, "lower_mark_eV": -2.3, "upper_mark_eV": -2.0}}, "shares_within_0.3_eV_of_the_valence_band_top_percent": {"Co 3d": 92, "the rest": 8}, "shares_within_0.3_eV_of_the_conduction_band_bottom_percent": {"Te 5p": 3, "Co 3d": 3, "O 2p": 2, "Te 5s": 2, "the rest": 91}, "shares_of_the_highest_filled_state_percent": {"Co 3d": 93, "the rest": 7}, "shares_of_the_lowest_empty_state_percent": {"Co 3d": 9, "Te 5s": 3, "O 2p": 2, "the rest": 87}}, "structure": {"cell": {"a": 5.917, "c": 9.473}, "sites": [["Cs", "1a", 0, 0, 0], ["Cs", "4i", 0, 0.5, 0.2779], ["Co", "1b", 0, 0, 0.5], ["O", "2g", 0, 0, 0.317], ["Te", "1c", 0.5, 0.5, 0]], "relaxed_in": "r²SCAN+rVV10", "starting_structure": "a guess, made by putting other elements into another crystal's structure, and relaxing or resizing it with learned potentials"}, "ground_state": {"method": "r²SCAN+rVV10", "program": "our DFT code", "energy_above_hull_meV_per_atom": 0, "magnetic_order": "antiferromagnetic"}, "notes_on_the_results": {"notes": ["The highest energy at which Cs 5p holds most of the states is −9.41 eV, and the next band begins 3.95 eV above that.", "The rest of the states lies in shells that aren't named, such as most elements' outer s, or in no orbital, as between the atoms. At the conduction-band bottom it is so large that the named shells are a poor description. Most metals' empty p shells aren't projected on, so their neighbours' counts and shares take in part of that weight."]}, "run_times": {"this_property": ["Our DFT code, r²SCAN+rVV10 single point with density of states (18 atoms, 4×4×4 k-mesh, 8×8×8 k-mesh for the density of states, spin-polarised): 69 s on 16 vCPUs (Intel Xeon)."]}}